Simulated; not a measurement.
{"material": "C2/m Ga₄GeO₈(001) on I-4 Cu₂ZnGeTe₄(100)", "family": "junctions of semiconductors and insulators", "design": {"substrate": "Cu2ZnGeTe4", "film": "Ga4GeO8", "fit": 1}, "method": "One abrupt interface between two stoichiometric slabs in vacuum, at 0 K, with the film strained to the substrate. Indices are on the axes of each space group's standard setting. Each crystal was relaxed beforehand in r²SCAN+rVV10 in VASP. The learned potential PET-MAD ranked its faces and endings, and with D3 chose the arrangement, and but for magnetic metals and some other magnets set the film's thinning and inner displacements and each slab's far face, which DFT holds as they are. r²SCAN+rVV10 in our DFT code (PAW, 480 eV, dipole correction) relaxed up to 6 Å on each side of the interface, and the same atoms of each slab alone, for up to three pairs of endings. The values are those of the pair with the highest work of separation less the cost of its two cuts, which is the potential's less what the bare slabs gain in DFT. Band edges are those of the unstrained bulk crystals in HSE06, plus any spin–orbit shift from r²SCAN in VASP, lined up by the atoms' potentials in each slab's middle, and followed to the interface along any field there.", "check_against_measurements": {"summary": "The valence offsets were compared with published measurements on 103 pairs, whatever face was measured, and the conduction offsets on 40, many of them derived from measured gaps. They were 0.91 and 0.93 eV off (root mean square). Half of the valence offsets were within 0.38 eV, but 19 missed by over 1 eV, and the worst by 3.9 eV. Sorted afterwards, those with a face that is said to be made neutral by a partly filled plane, or with a warning of a field, did no better than predicting no change, and those with a gap of over 6 eV were about 1.2 eV off. The work and the dipole are unchecked. About a fifth of the library was added after this comparison: most of its magnets, ordered alloys and semimetals, every crystal of over 24 atoms, and those with Pr, Nd or a noble gas.", "properties": {"valence offset": {"bar": "missed, with a mean error in a change of 0.92 eV, against a bar of 0.35 and 1.76 for predicting no change", "least_change_taken_as_resolved": "0.95 eV"}, "conduction offset": {"bar": "missed, with a mean error in a change of 0.70 eV, against a bar of 0.35 and 1.42 for predicting no change", "least_change_taken_as_resolved": "0.95 eV"}}}, "warnings": ["Spin–orbit coupling may close or invert Cu₂ZnGeTe₄'s gap, which these edges don't allow for, so they may be out by a few tenths of an eV.", "Nothing tests how far the two crystals would react in time, or whether this interface could be grown. Other faces, endings or oxygen contents can give very different values."], "caution": "Some of these results are doubtful; see the notes after them.", "substrate": {"formula": "Cu2ZnGeTe4", "space_group": "I-4", "lattice_lengths_A": [5.994, 5.994, 11.93], "face": "(100)", "cells_in_the_ending": 1, "outer_planes_before_relaxing": "Te₂, Cu₂ZnGe at 1.6 Å, Te₄ at 3.1 Å (the cut goes through a plane of Te₄, and leaves it partly filled, with Te₂)", "on_the_relaxed_bare_face": "each element's outermost atom lies at a depth of 0.0 Å for Te, 1.5 Å for Ge, 1.8 Å for Cu and 1.8 Å for Zn", "hse06_gap_eV": 0.39, "r2scan_rvv10_gap_without_spin_orbit_coupling_eV": 0.04, "spin_orbit_coupling_included": true, "bare_ionisation_energy_eV": 5.2, "bare_electron_affinity_eV": 4.81}, "film": {"formula": "Ga4GeO8", "space_group": "C2/m", "lattice_lengths_A": [12.183, 3.007, 9.402], "face": "(001)", "cells_in_the_ending": 1, "outer_planes_before_relaxing": "O, Ga at 0.8 Å, GaO at 1.3 Å, O at 1.9 Å", "on_the_relaxed_bare_face": "each element's outermost atom lies at a depth of 0.0 Å for O, 0.9 Å for Ga and 3.5 Å for Ge", "note": "The lattice lengths are the unstrained crystal's, and the bare levels the strained film's.", "hse06_gap_eV": 4.25, "r2scan_rvv10_gap_without_spin_orbit_coupling_eV": 3.02, "spin_orbit_coupling_included": true, "bare_ionisation_energy_eV": 9.3, "bare_electron_affinity_eV": 5.05}, "fit": "4 cells of Ga₄GeO₈(001) on 1 of Cu₂ZnGeTe₄(100), with [010] along [010], in 71.5 Å² and 220 atoms; the film is strained by −0.3% and −2.1% in the plane and +1.0% along its normal", "values": {"valence_offset_eV": -3.81, "conduction_offset_eV": 0.05, "work_of_separation_J_per_m2": 0.22, "shortest_distance_across_A": 2.93, "interface_dipole_eV": 0.29, "alignment": "between types I and II, as the two conduction edges are nearly level"}, "standard_errors": {"valence_offset_eV": 0.2, "conduction_offset_eV": 0.2, "interface_dipole_eV": 0.2}, "definitions": {"valence_offset_eV": "The film's valence edge less the substrate's.", "conduction_offset_eV": "The film's conduction edge less the substrate's.", "work_of_separation_J_per_m2": "The energy to part the interface into two relaxed slabs, with the film still strained.", "shortest_distance_across_A": "The shortest distance between an atom of the substrate and one of the film.", "interface_dipole_eV": "How far joining raises the film's levels against the substrate's, from where a common vacuum level puts them.", "standard_errors": "Rough allowances for tied endings, a field in a slab, charge in r²SCAN's bands or a semimetal's gap on the k-mesh. They aren't statistical, and leave out the method's own error."}, "search": ["the learned potential PET-MAD, with D3's dispersion, relaxed 32 placings of 2 pairs of endings, and has a work of separation of 0.24 J/m² for this one", "Cu₂ZnGeTe₄ ends, before relaxing and in one cell of its face, in Te₂, Cu₂ZnGe at 1.6 Å, Te₄ at 3.1 Å (the cut goes through a plane of Te₄, and leaves it partly filled, with Te₂)", "Ga₄GeO₈ ends, before relaxing and in one cell of its face, in O, Ga at 0.8 Å, GaO at 1.3 Å, O at 1.9 Å"], "other_endings": ["in the same DFT with Cu₂ZnGeTe₄ ending in another arrangement of the same planes, which ranks 0.03 J/m² behind: valence offset −4.12 eV, conduction offset −0.27 eV, dipole +0.56 eV and work of separation 0.15 J/m², with a bare ionisation energy of 4.61 eV for Cu₂ZnGeTe₄ and O–Cu nearest across (its joined cell's furthest atom, of Cu, moved 2.68 Å; less sure, for charge in r²SCAN's own bands, a rearranged joined cell, a rearranged bare slab and the start of a reaction or of mixing)"], "bonding": "shortest distance across 2.93 Å (O–Te, the film's atom first); contacts within 1.17 times their covalent radii and 0.7 Å of both atoms' shortest: none", "structure": {"cell_A": [[5.994, 0.0, 0.0], [0.0, 11.93, 0.0], [0.0, 0.0, 64.0]], "symbols": "Te Te Cu Cu Zn Ge Te Te Te Te Cu Cu Zn Ge Te Te Te Te Cu Cu Zn Ge Te Te Te Te Cu Cu Zn Ge Te Te Te Te Cu Cu Zn Ge Te Te Te Te Cu Cu Zn Ge Te Te Te Te Cu Cu Zn Ge Te Te Te Te Cu Cu Zn Ge Te Te O Ga O Ga O O Ge O O Ga O Ga O O Ga O Ga O O Ge O O Ga O Ga O O Ga O Ga O O Ge O O Ga O Ga O O Ga O Ga O O Ge O O Ga O Ga O O Ga O Ga O O Ge O O Ga O Ga O O Ga O Ga O O Ge O O Ga O Ga O O Ga O Ga O O Ge O O Ga O Ga O O Ga O Ga O O Ge O O Ga O Ga O O Ga O Ga O O Ge O O Ga O Ga O O Ga O Ga O O Ge O O Ga O Ga O O Ga O Ga O O Ge O O Ga O Ga O O Ga O Ga O O Ge O O Ga O Ga O", "substrate_atoms": 64, "positions_from_the_learned_potential_A": [[4.77, 1.42, 7.29], [1.26, 4.61, 7.25], [2.7, 5.32, 9.07], [0.02, 8.98, 10.01], [3.23, 0.76, 9.11], [0.03, 3.06, 8.82], [1.7, 7.31, 10.39], [4.49, 4.42, 10.52], [4.28, 10.59, 10.46], [1.37, 1.57, 10.6], [5.94, 11.85, 11.96], [2.99, 2.97, 12.01], [0.01, 5.98, 11.98], [2.98, 8.94, 12.04], [4.5, 1.48, 13.44], [1.43, 10.46, 13.5], [1.56, 4.49, 13.51], [4.49, 7.44, 13.58], [3.0, 5.96, 15.01], [0.0, 8.95, 15.01], [3.0, 0.0, 15.01], [0.0, 2.98, 15.01], [1.5, 7.44, 16.44], [4.43, 4.49, 16.5], [4.56, 10.46, 16.51], [1.49, 1.48, 16.57], [0.0, 0.0, 18.0], [3.0, 2.98, 18.0], [0.0, 5.96, 18.0], [3.0, 8.95, 18.0], [4.5, 1.48, 19.44], [1.43, 10.46, 19.5], [1.56, 4.49, 19.51], [4.49, 7.44, 19.57], [3.0, 5.96, 21.0], [0.0, 8.95, 21.0], [3.0, 0.0, 21.0], [0.0, 2.98, 21.0], [1.5, 7.44, 22.43], [4.43, 4.49, 22.49], [4.56, 10.46, 22.51], [1.49, 1.48, 22.57], [0.0, 0.0, 24.0], [3.0, 2.98, 24.0], [0.0, 5.96, 24.0], [3.0, 8.95, 24.0], [4.5, 1.48, 25.43], [1.43, 10.46, 25.49], [1.56, 4.49, 25.5], [4.49, 7.44, 25.56], [3.08, 5.84, 27.07], [5.99, 8.94, 26.97], [2.99, 0.02, 27.04], [5.99, 2.99, 26.97], [1.62, 7.55, 28.36], [4.78, 4.66, 28.59], [4.53, 10.4, 28.47], [1.32, 1.38, 28.6], [0.3, 11.33, 29.95], [2.97, 3.11, 28.93], [5.84, 6.9, 29.99], [2.98, 9.03, 30.14], [1.86, 10.7, 31.69], [4.06, 7.24, 31.65], [2.02, 7.31, 56.75], [2.02, 8.76, 55.7], [2.02, 10.64, 56.04], [0.52, 11.75, 55.81], [0.52, 8.62, 54.64], [2.02, 6.38, 53.94], [0.52, 7.4, 53.2], [2.02, 8.45, 52.61], [0.52, 6.65, 51.51], [2.02, 9.31, 51.02], [0.52, 10.32, 50.84], [2.02, 6.21, 50.39], [2.02, 8.09, 49.6], [2.02, 0.01, 49.03], [0.52, 7.86, 48.24], [0.52, 9.72, 47.79], [2.02, 10.73, 47.61], [2.02, 7.42, 47.12], [2.02, 11.54, 45.95], [2.02, 6.7, 45.43], [0.52, 7.83, 44.91], [0.52, 0.02, 43.75], [0.52, 8.64, 43.26], [2.02, 9.65, 43.08], [2.02, 11.51, 42.62], [0.52, 7.42, 41.84], [0.52, 11.28, 41.26], [2.02, 7.19, 40.48], [2.02, 9.05, 40.03], [0.52, 10.06, 39.84], [0.52, 6.85, 39.29], [0.52, 10.94, 38.26], [3.52, 6.02, 37.66], [2.02, 7.01, 36.89], [2.02, 10.75, 36.22], [2.01, 7.62, 35.06], [0.51, 8.72, 34.82], [0.52, 10.6, 35.15], [2.02, 6.1, 34.09], [0.52, 1.34, 56.75], [0.52, 2.79, 55.7], [0.52, 4.67, 56.04], [5.02, 5.79, 55.81], [5.02, 2.65, 54.64], [0.52, 0.42, 53.94], [5.02, 1.44, 53.2], [0.52, 2.49, 52.61], [5.02, 0.68, 51.51], [0.52, 3.34, 51.02], [5.02, 4.35, 50.84], [0.52, 0.25, 50.39], [0.52, 2.13, 49.6], [0.52, 5.98, 49.03], [5.02, 1.89, 48.24], [5.02, 3.75, 47.79], [0.52, 4.76, 47.61], [0.52, 1.46, 47.12], [0.52, 5.57, 45.95], [0.52, 0.74, 45.43], [5.02, 1.87, 44.91], [5.02, 5.98, 43.75], [5.02, 2.68, 43.26], [0.52, 3.69, 43.08], [0.52, 5.55, 42.62], [5.02, 1.46, 41.84], [5.02, 5.31, 41.26], [0.52, 1.23, 40.48], [0.52, 3.09, 40.03], [5.02, 4.1, 39.84], [5.02, 0.89, 39.29], [5.02, 4.97, 38.26], [2.02, 0.06, 37.66], [0.52, 1.05, 36.87], [0.53, 4.78, 36.22], [0.53, 1.65, 35.03], [5.02, 2.76, 34.79], [5.02, 4.62, 35.18], [0.55, 0.12, 34.07], [5.02, 7.31, 56.75], [5.02, 8.76, 55.7], [5.02, 10.64, 56.04], [3.52, 11.75, 55.81], [3.52, 8.62, 54.64], [5.02, 6.38, 53.94], [3.52, 7.4, 53.2], [5.02, 8.45, 52.61], [3.52, 6.65, 51.51], [5.02, 9.31, 51.02], [3.52, 10.32, 50.84], [5.02, 6.21, 50.39], [5.02, 8.09, 49.6], [5.02, 0.01, 49.03], [3.52, 7.86, 48.24], [3.52, 9.72, 47.79], [5.02, 10.73, 47.61], [5.02, 7.42, 47.12], [5.02, 11.54, 45.95], [5.02, 6.7, 45.43], [3.52, 7.83, 44.91], [3.52, 0.02, 43.75], [3.52, 8.64, 43.26], [5.02, 9.65, 43.08], [5.02, 11.51, 42.62], [3.52, 7.42, 41.84], [3.52, 11.28, 41.26], [5.02, 7.19, 40.48], [5.02, 9.05, 40.03], [3.52, 10.06, 39.84], [3.52, 6.85, 39.29], [3.52, 10.94, 38.26], [0.52, 6.02, 37.66], [5.01, 7.01, 36.88], [5.02, 10.75, 36.22], [5.01, 7.61, 35.05], [3.52, 8.73, 34.83], [3.52, 10.61, 35.16], [5.02, 6.07, 34.1], [3.52, 1.34, 56.75], [3.52, 2.79, 55.7], [3.52, 4.67, 56.04], [2.02, 5.79, 55.81], [2.02, 2.65, 54.64], [3.52, 0.42, 53.94], [2.02, 1.44, 53.2], [3.52, 2.49, 52.61], [2.02, 0.68, 51.51], [3.52, 3.34, 51.02], [2.02, 4.35, 50.84], [3.52, 0.25, 50.39], [3.52, 2.13, 49.6], [3.52, 5.98, 49.03], [2.02, 1.89, 48.24], [2.02, 3.75, 47.79], [3.52, 4.76, 47.61], [3.52, 1.46, 47.12], [3.52, 5.57, 45.95], [3.52, 0.74, 45.43], [2.02, 1.87, 44.91], [2.02, 5.98, 43.75], [2.02, 2.68, 43.26], [3.52, 3.69, 43.08], [3.52, 5.55, 42.62], [2.02, 1.46, 41.84], [2.02, 5.31, 41.26], [3.52, 1.23, 40.48], [3.52, 3.09, 40.03], [2.02, 4.1, 39.84], [2.02, 0.89, 39.29], [2.02, 4.97, 38.26], [5.02, 0.06, 37.66], [3.52, 1.06, 36.88], [3.51, 4.78, 36.22], [3.52, 1.66, 35.05], [2.02, 2.77, 34.78], [2.02, 4.65, 35.15], [3.54, 0.14, 34.1]], "relaxed_positions_A": [[4.77, 1.42, 7.29], [1.26, 4.61, 7.25], [2.7, 5.32, 9.07], [0.02, 8.98, 10.01], [3.23, 0.76, 9.11], [0.03, 3.06, 8.82], [1.7, 7.31, 10.39], [4.49, 4.42, 10.52], [4.28, 10.59, 10.46], [1.37, 1.57, 10.6], [5.94, 11.85, 11.96], [2.99, 2.97, 12.01], [0.01, 5.98, 11.98], [2.98, 8.94, 12.04], [4.5, 1.48, 13.44], [1.43, 10.46, 13.5], [1.56, 4.49, 13.51], [4.49, 7.44, 13.58], [3.0, 5.96, 15.01], [0.0, 8.95, 15.01], [3.0, 0.0, 15.01], [0.0, 2.98, 15.01], [1.5, 7.44, 16.44], [4.43, 4.49, 16.5], [4.56, 10.46, 16.51], [1.49, 1.48, 16.57], [0.0, 0.0, 18.0], [3.0, 2.98, 18.0], [0.0, 5.96, 18.0], [3.0, 8.95, 18.0], [4.5, 1.48, 19.44], [1.43, 10.46, 19.5], [1.56, 4.49, 19.51], [4.49, 7.44, 19.57], [3.0, 5.96, 21.0], [0.0, 8.95, 21.0], [3.0, 0.0, 21.0], [0.0, 2.98, 21.0], [1.5, 7.44, 22.43], [4.43, 4.49, 22.49], [4.56, 10.46, 22.51], [1.49, 1.48, 22.57], [0.0, 0.0, 24.0], [3.0, 2.98, 24.0], [0.0, 5.96, 24.0], [3.0, 8.95, 24.0], [4.5, 1.48, 25.43], [1.43, 10.46, 25.49], [1.56, 4.49, 25.5], [4.49, 7.44, 25.56], [3.06, 5.88, 27.04], [5.99, 8.95, 26.98], [2.98, 0.03, 27.04], [6.01, 2.97, 26.97], [1.61, 7.54, 28.36], [4.71, 4.62, 28.56], [4.52, 10.4, 28.49], [1.29, 1.36, 28.65], [0.24, 11.35, 29.99], [2.97, 3.04, 29.03], [5.81, 6.74, 29.92], [2.96, 9.03, 30.12], [1.82, 10.66, 31.71], [4.12, 7.3, 31.63], [2.03, 7.3, 56.73], [2.02, 8.75, 55.68], [2.02, 10.63, 56.01], [0.53, 11.75, 55.78], [0.52, 8.61, 54.62], [2.02, 6.38, 53.92], [0.52, 7.39, 53.18], [2.02, 8.45, 52.59], [0.53, 6.64, 51.49], [2.02, 9.3, 51.0], [0.53, 10.31, 50.82], [2.02, 6.21, 50.37], [2.02, 8.08, 49.58], [2.02, 0.01, 49.0], [0.53, 7.85, 48.22], [0.53, 9.71, 47.77], [2.02, 10.72, 47.59], [2.02, 7.42, 47.1], [2.02, 11.53, 45.93], [2.02, 6.7, 45.41], [0.53, 7.82, 44.89], [0.53, 0.01, 43.73], [0.53, 8.64, 43.24], [2.02, 9.64, 43.06], [2.02, 11.51, 42.6], [0.53, 7.42, 41.82], [0.53, 11.27, 41.24], [2.02, 7.19, 40.46], [2.02, 9.05, 40.01], [0.53, 10.05, 39.82], [0.52, 6.86, 39.28], [0.53, 10.93, 38.25], [3.52, 6.03, 37.64], [2.02, 7.01, 36.88], [2.02, 10.77, 36.18], [2.02, 7.62, 35.03], [0.51, 8.71, 34.83], [0.53, 10.6, 35.1], [2.04, 6.09, 34.1], [0.53, 1.34, 56.73], [0.52, 2.79, 55.68], [0.53, 4.67, 56.01], [5.02, 5.78, 55.78], [5.02, 2.65, 54.62], [0.52, 0.41, 53.92], [5.02, 1.43, 53.18], [0.52, 2.48, 52.59], [5.02, 0.68, 51.49], [0.53, 3.34, 51.0], [5.02, 4.34, 50.82], [0.53, 0.24, 50.37], [0.53, 2.12, 49.58], [0.53, 5.97, 49.0], [5.02, 1.89, 48.22], [5.02, 3.75, 47.77], [0.53, 4.75, 47.59], [0.53, 1.45, 47.1], [0.53, 5.57, 45.93], [0.53, 0.73, 45.41], [5.02, 1.86, 44.89], [5.02, 5.98, 43.73], [5.02, 2.67, 43.24], [0.53, 3.68, 43.06], [0.53, 5.54, 42.6], [5.02, 1.45, 41.82], [5.02, 5.31, 41.24], [0.53, 1.22, 40.46], [0.53, 3.08, 40.01], [5.02, 4.09, 39.82], [5.02, 0.87, 39.28], [5.02, 4.98, 38.26], [2.02, 0.05, 37.63], [0.53, 1.06, 36.89], [0.54, 4.77, 36.24], [0.53, 1.66, 35.05], [5.02, 2.76, 34.81], [5.03, 4.61, 35.19], [0.53, 0.15, 34.07], [5.02, 7.3, 56.73], [5.02, 8.75, 55.68], [5.02, 10.63, 56.01], [3.52, 11.75, 55.78], [3.52, 8.61, 54.62], [5.02, 6.38, 53.92], [3.52, 7.39, 53.18], [5.02, 8.45, 52.59], [3.52, 6.64, 51.49], [5.02, 9.3, 51.0], [3.52, 10.31, 50.82], [5.02, 6.21, 50.37], [5.02, 8.08, 49.58], [5.02, 0.01, 49.0], [3.52, 7.85, 48.22], [3.52, 9.71, 47.77], [5.02, 10.72, 47.59], [5.02, 7.42, 47.1], [5.02, 11.53, 45.93], [5.02, 6.7, 45.41], [3.52, 7.82, 44.89], [3.52, 0.01, 43.73], [3.52, 8.64, 43.24], [5.02, 9.64, 43.06], [5.02, 11.51, 42.6], [3.52, 7.42, 41.82], [3.52, 11.27, 41.24], [5.02, 7.19, 40.46], [5.02, 9.05, 40.01], [3.52, 10.05, 39.82], [3.52, 6.86, 39.28], [3.52, 10.93, 38.24], [0.53, 6.03, 37.65], [5.02, 7.01, 36.87], [5.03, 10.77, 36.18], [5.01, 7.61, 35.02], [3.52, 8.72, 34.85], [3.52, 10.6, 35.12], [5.05, 6.05, 34.11], [3.52, 1.34, 56.73], [3.52, 2.79, 55.68], [3.52, 4.67, 56.01], [2.02, 5.78, 55.78], [2.02, 2.65, 54.62], [3.52, 0.41, 53.92], [2.02, 1.43, 53.18], [3.52, 2.48, 52.59], [2.02, 0.68, 51.49], [3.52, 3.34, 51.0], [2.02, 4.34, 50.82], [3.52, 0.24, 50.37], [3.52, 2.12, 49.58], [3.52, 5.97, 49.0], [2.02, 1.89, 48.22], [2.02, 3.75, 47.77], [3.52, 4.75, 47.59], [3.52, 1.45, 47.1], [3.52, 5.57, 45.93], [3.52, 0.73, 45.41], [2.02, 1.86, 44.89], [2.02, 5.98, 43.73], [2.02, 2.67, 43.24], [3.52, 3.68, 43.06], [3.52, 5.54, 42.6], [2.02, 1.45, 41.82], [2.02, 5.31, 41.24], [3.52, 1.22, 40.46], [3.52, 3.08, 40.01], [2.02, 4.09, 39.82], [2.02, 0.87, 39.28], [2.03, 4.99, 38.27], [5.02, 0.05, 37.63], [3.52, 1.06, 36.89], [3.52, 4.77, 36.23], [3.52, 1.66, 35.05], [2.03, 2.77, 34.8], [2.02, 4.64, 35.15], [3.55, 0.15, 34.09]], "largest_force_eV_per_A": 0.024}, "notes_on_the_results": {"known_limit": "Our DFT code often warns that a k-mesh, which is shifted off Γ, lacks the crystal's symmetry. For 107 bulk crystals with that warning, the HSE06 gaps were within 0.1 eV of VASP's. Its effect on the slabs is untested. ", "warnings": ["Cu₂ZnGeTe₄'s bare levels, and so the dipole, are those of its partly filled plane, and may be far from a real surface's. So may the line-up, where the crystals hardly bond.", "In r²SCAN's narrower gaps the two crystals' bands overlap, so charge that passes between them may make the offsets too small."]}, "run_times": ["structure search with the learned potential PET-MAD and D3 (220 atoms): 897 s on 16 vCPUs (AMD EPYC).", "r²SCAN+rVV10 potentials and edges of a bulk crystal in our DFT code, 2 runs (8 to 13 atoms): 10 s each on 16 vCPUs (AMD EPYC, Intel Xeon).", "HSE06 band edges of a bulk crystal in our DFT code, 2 runs (8 to 13 atoms): 13 to 16 s each on 16 vCPUs (AMD EPYC, Intel Xeon).", "r²SCAN+rVV10 relaxation of a slab in our DFT code, 5 runs (64 to 220 atoms): 198 to 2,688 s each on 16 vCPUs (Intel Xeon).", "r²SCAN+rVV10 single point of a slab in our DFT code, 5 runs (64 to 220 atoms): 101 to 409 s each on 16 vCPUs (AMD EPYC, Intel Xeon)."]}